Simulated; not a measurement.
{"title": "V dissolved in ordered TiTaN₂", "series": ["Guests in ordered TiTaN₂, between the sites", "Guests in ordered TiTaN₂, on the Ta site", "Guests in ordered TiTaN₂, on the Ti site", "V in conducting nitrides, between the sites", "V in conducting nitrides, on a metal's site"], "method": "Plane-wave PAW DFT in our DFT code, in a neutral periodic cell of the ideal crystal, of fixed size, at 0 K, with no zero-point energy or spin–orbit coupling. The learned potential PET-OMat-S 1.0 proposed starting structures, and gives none of the values. r²SCAN relaxed them with quicker settings: a 2×2×2 k-mesh, a smearing of 0.2 eV, coarser grids, larger cores for a host's late metals, and plane waves that fade out around 390 eV. r²SCAN's energies are single points at those structures, on a 6×6×6 mesh (interpolated from a coarser one) with that cutoff at 510 eV and a search for lower electronic and magnetic states, and are extrapolated from a smearing of 0.1 eV to none. PBEsol, RPBE and optB86b-vdW gave single points on the coarse mesh, with spin only where r²SCAN has moments and with those structures stretched to each one's own lattice, and take r²SCAN's correction for the mesh. Tantalum has 13 valence electrons.", "definitions": "A solution energy is that of putting one guest atom in the crystal, and is positive where that costs energy. The guest comes from body-centred cubic V. A removed host atom joins its own pure element (hexagonal close-packed Ti; body-centred cubic Ta; N₂ gas), so energies for different sites aren't for one equilibrium. A relaxation volume is by how much the defect would swell the crystal at a fixed shape (which the bulk modulus also assumes), from the cell's pressure. The strain energy is roughly what that swelling would take off the solution energy, and hasn't been taken off.", "known_errors": "These solution energies haven't been checked against measurements. In tests, a final mesh 1.6 times as dense moved 9 solution energies by 0.03 eV on average (0.9% of their size, and 0.06 eV at most). Cells of twice the size moved 15 solution energies by 0.05 eV on average (1.4% of their size, and 0.19 eV at most). VASP in our DFT code's place moved 9 solution energies by 0.01 eV on average (0.3% of their size, and 0.03 eV at most).", "host": {"name": "ordered TiTaN₂", "structure": "rock salt with its two metals in the γ-LiFeO₂ order, as a model of the random alloy", "space_group": "I4_1/amd (141)", "r²SCAN lattice constants, Å": [4.319, 4.319, 8.647], "r²SCAN bulk modulus, GPa": 322, "supercell": "128 sites, at least 12.22 Å from their images", "formation energy, eV per atom": {"r²SCAN": -1.5, "PBEsol": -1.53, "RPBE": -1.12, "optB86b-vdW": -1.53}, "r²SCAN mean Bader charges, e": {"Ti": 1.74, "Ta": 2.06, "N": -1.9}}, "sites": {"on the Ti site": {"solution energy, eV": {"against pure Ti": {"r²SCAN": 1.2, "PBEsol": 1.76, "RPBE": 1.5, "optB86b-vdW": 1.69}}, "agreement": "r²SCAN, PBEsol, RPBE and optB86b-vdW put it from 1.20 to 1.76 eV, a spread of 47% of r²SCAN's value.", "in r²SCAN": {"guest's nearest atoms' distances, Å": {"N": [2.15, 2.15, 2.15, 2.16, 2.16, 2.16]}, "guest's Bader charge, e": 1.51, "guest's Bader volume, Å³": 8.4, "guest's moment, μB": 1.85, "relaxation volume, Å³": 0.3, "those distances in the perfect crystal, Å": {"N": [2.14, 2.14, 2.16, 2.16, 2.16, 2.16]}, "guest's distance from the site, Å": 0.01, "largest move of a host atom, Å": 0.07, "strain energy of the fixed cell, eV": 0.0, "atoms around the guest (x y z from it, Å)": "N 0.00 -2.15 0.02; N 0.00 2.15 0.01; N 0.01 0.00 -2.15; N 0.01 0.00 2.16; N -2.16 0.00 0.00; N 2.16 0.00 0.01; Ti -2.16 0.01 -2.13; Ti 2.17 -0.01 -2.14; Ti 0.00 -2.17 2.17; Ta -2.17 0.00 2.18; Ti 0.00 2.18 2.17; Ta -2.16 2.19 0.01; Ta 2.17 -2.19 0.01; Ta 2.16 2.20 0.01; Ta -2.16 -2.20 0.01; Ta 2.18 0.00 2.19; Ta 0.00 2.20 -2.19; Ta 0.00 -2.21 -2.18"}}, "on the Ta site": {"solution energy, eV": {"against pure Ta": {"r²SCAN": -0.65, "PBEsol": 0.21, "RPBE": -0.12, "optB86b-vdW": 0.03}}, "agreement": "r²SCAN, PBEsol, RPBE and optB86b-vdW put it from -0.65 to 0.21 eV, a spread of 132% of r²SCAN's value, and differ on its sign.", "in r²SCAN": {"guest's nearest atoms' distances, Å": {"N": [2.14, 2.14, 2.16, 2.16, 2.17, 2.17]}, "guest's Bader charge, e": 1.48, "guest's Bader volume, Å³": 8.4, "guest's moment, μB": 1.6, "relaxation volume, Å³": -1.2, "guest's moment in the other methods, μB": {"PBEsol": 0.0, "RPBE": 0.83, "optB86b-vdW": 0.0}, "those distances in the perfect crystal, Å": {"N": [2.16, 2.16, 2.16, 2.16, 2.19, 2.19]}, "guest's distance from the site, Å": 0.01, "largest move of a host atom, Å": 0.11, "strain energy of the fixed cell, eV": 0.0, "atoms around the guest (x y z from it, Å)": "N 2.14 0.03 0.01; N -2.14 0.00 0.02; N -0.01 2.16 0.00; N 0.01 -0.01 2.16; N 0.01 -2.17 -0.03; N 0.00 0.03 -2.17; Ti -0.02 -2.10 -2.10; Ta -0.01 -2.10 2.11; Ta -0.01 2.09 2.14; Ti -2.14 0.02 2.10; Ti 2.16 -2.08 0.00; Ti 2.16 0.00 2.09; Ta 2.12 -0.05 -2.12; Ti 0.00 2.16 -2.09; Ti 2.12 2.13 -0.03; Ta -2.13 -0.03 -2.12; Ti -2.14 -2.11 -0.02; Ti -2.16 2.11 -0.02"}}, "added, as an interstitial": {"solution energy, eV": {"r²SCAN": 5.98, "PBEsol": 6.72, "RPBE": 6.11, "optB86b-vdW": 6.38}, "agreement": "r²SCAN, PBEsol, RPBE and optB86b-vdW put it from 5.98 to 6.72 eV, a spread of 12% of r²SCAN's value.", "in r²SCAN": {"form": "The guest lies off the sites, 1.03 Å from the nearest. Empty or shared site: Ti (1.0 Å from the guest). An atom of Ti (2.1 Å from the guest) lies off the sites, 1.95 Å from an atom of N.", "guest's nearest atoms' distances, Å": {"N": [1.92, 1.94, 1.97], "Ti": [2.12, 2.46], "Ta": [2.49, 2.49]}, "guest's Bader charge, e": 0.75, "guest's Bader volume, Å³": 9.1, "guest's moment, μB": 0.0, "relaxation volume, Å³": 20.0, "atoms around the guest (x y z from it, Å)": "N 0.51 -0.48 -1.79; N -1.82 -0.47 0.47; N 0.51 1.83 0.53; Ti 1.20 -1.23 1.24; Ti -1.69 -0.59 -1.69; Ta -1.68 1.72 0.66; Ta 0.68 1.72 -1.68; N -1.59 1.67 -1.61; Ta -1.41 -2.58 0.62; Ti 2.61 -0.58 -1.38; Ta 0.60 -2.60 -1.41; Ta -1.41 -0.60 2.60; Ti 0.60 1.44 2.60; Ta 2.62 1.43 0.60; N 0.71 -0.66 3.04; N 3.05 -0.69 0.70; N 0.72 -3.06 0.72", "strain energy of the fixed cell, eV": 0.31}}}, "run_times": ["r²SCAN relaxation of the perfect supercell, in our DFT code (128 atoms): 82 s on 16 vCPUs (AMD EPYC).", "r²SCAN single points at the full cutoff, on the fine mesh with a search for lower electronic states, and on the coarse mesh, in our DFT code (128 atoms): 733 s on 32 vCPUs (AMD EPYC).", "single points in PBEsol, RPBE, optB86b-vdW, in our DFT code (128 atoms): 118 s on 8 vCPUs (AMD EPYC).", "relaxations of a reference crystal or molecule in each functional, in our DFT code, 10 runs (1 to 8 atoms): 5 to 110 s each on 8 vCPUs (AMD EPYC).", "a search for single sites' forms with the learned potential PET-OMat-S 1.0, which only proposes structures, 2 runs (128 atoms): 92 to 124 s each on 4 vCPUs (AMD EPYC).", "r²SCAN relaxations of one site, in our DFT code, 2 runs (128 atoms): 508 to 694 s each on 8 vCPUs (AMD EPYC 9755).", "r²SCAN single points at the full cutoff, on the fine mesh with a search for lower electronic states, and on the coarse mesh, in our DFT code, 5 runs (128 to 129 atoms): 32 to 42 s each on one H100.", "single points in PBEsol, RPBE, optB86b-vdW, in our DFT code, 3 runs (128 to 129 atoms): 30 to 44 s each on one H100.", "a search for forms and paths with the learned potential PET-OMat-S 1.0, which only proposes structures (129 atoms): 716 s on 8 vCPUs (Intel Xeon).", "a stretch of the search for the lowest path, which is many r²SCAN relaxations and elastic bands, in our DFT code (129 atoms): 414 s on one H100."]}